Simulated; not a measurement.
{"property": "segregation of a dopant, solute or vacancy to a planar fault", "host": "Ta", "host_structure": "bcc", "fault": "coherent twin boundary on (1 1 2)", "guest": "Sn on a site of Ta", "series": ["Guests on sites of Ta at the coherent twin boundary on (1 1 2) in bcc Ta"], "definition": "A segregation energy is that of the cell with the guest at a site, less that with it at the reference, 8.8 Å from the fault's middle. A negative one means that the fault binds the guest. The crystal is mirrored across the boundary. As the clean fault relaxed, its two sides moved 0.5 Å sideways from the ideal structure's.", "method": "r²SCAN, with plane waves and PAW, in a fixed periodic cell of 156 sites, in which the faults lie 18 Å apart and the guest 9.3 Å from its images. The learned potential PET-MAD, which knows no charge, relaxed 15 starts, with the guest or its neighbours pushed off each site. r²SCAN relaxed every atom, from each ideal site, keeping each start's symmetry, with each grain's centre held sideways. The plane waves faded out smoothly about a cutoff of 330 eV, with Gaussian smearing of 0.2 eV, and energies are taken to zero width. It was relaxed on 4×4×1 k-points, and its energy is on 7×6×2 (generalised). The DFT code's search for lower electronic states ran on each final structure, on the coarser mesh, and included magnetic ones. PBEsol and RPBE repeated the main sites as single points on r²SCAN's structures, at 300 and 300 eV. The structures were scaled by 0.993 for PBEsol and 1.010 for RPBE, which brings the pure host to that functional's own volume. There is no spin–orbit coupling, and no vibration or temperature. Neighbours are listed out to 3.49 Å, or to 1.22 times the nearest one's distance if that is more.", "known_errors": "These segregation energies haven't been checked against measurements. Wider or longer cells, or denser k-meshes, moved the energies of ten substitutional solutes in nonmagnetic elemental metals by 0.005 eV (5%) on average, and at most by 0.02. Larger cells weren't tried in compounds. A search with three times the starts and no symmetry changed one of 13 cases drawn at random, none of them an interstitial, by over 0.01 eV. That was Ni in TiN, by 0.06, which can leave its site in several directions. A metal's expansion is an estimate, corrected by the finer mesh's stress and a guessed stiffness, and can differ by 0.05 Å from its relaxed structure's.", "segregation_energy_on_the_site_nearest_the_fault's_middle_eV": {"r2SCAN": -0.046, "PBEsol": -0.087, "RPBE": -0.067}, "agreement": "The methods agree on the sign. They span 0.041, or 61% of their mean size.", "sites": [{"height_ang": -0.67, "segregation_energy_eV": {"r2SCAN": -0.046, "PBEsol": -0.087, "RPBE": -0.067}, "r2SCAN": {"without_the_guest": {"neighbours_ang": "1 Ta at 2.810, 2 Ta at 2.856, 2 Ta at 2.862, 1 Ta at 2.909, 4 Ta at 3.054, 1 Ta at 3.258, 2 Ta at 3.385", "bader_charge_e": 0.02}, "neighbours_ang": "2 Ta at 2.902, 2 Ta at 2.910, 1 Ta at 2.937, 1 Ta at 2.944, 2 Ta at 3.067, 2 Ta at 3.115, 1 Ta at 3.219, 2 Ta at 3.351", "move_off_the_site_ang": 0.08, "bader_charge_e": -0.81, "segregation_on_the_coarser_mesh_eV": -0.037}}, {"height_ang": -2.08, "segregation_energy_eV": {"r2SCAN": 0.103, "PBEsol": 0.077, "RPBE": 0.068}, "r2SCAN": {"without_the_guest": {"neighbours_ang": "1 Ta at 2.810, 1 Ta at 2.824, 2 Ta at 2.843, 2 Ta at 2.856, 2 Ta at 2.862, 1 Ta at 3.281, 2 Ta at 3.289, 2 Ta at 3.385", "bader_charge_e": -0.04}, "neighbours_ang": "3 Ta at 2.896, 2 Ta at 2.919, 1 Ta at 2.923, 2 Ta at 2.949, 1 Ta at 3.194, 2 Ta at 3.269, 2 Ta at 3.407", "move_off_the_site_ang": 0.1, "bader_charge_e": -0.86, "segregation_on_the_coarser_mesh_eV": 0.123}}, {"height_ang": -3.38, "segregation_energy_eV": {"r2SCAN": 0.121}, "r2SCAN": {"without_the_guest": {"neighbours_ang": "2 Ta at 2.843, 3 Ta at 2.862, 2 Ta at 2.868, 1 Ta at 2.909, 1 Ta at 3.258, 2 Ta at 3.289, 2 Ta at 3.301, 1 Ta at 3.318", "bader_charge_e": 0.02}, "neighbours_ang": "3 Ta at 2.923, 3 Ta at 2.944, 1 Ta at 2.961, 1 Ta at 2.992, 2 Ta at 3.258, 1 Ta at 3.270, 3 Ta at 3.319", "move_off_the_site_ang": 0.02, "bader_charge_e": -0.82, "segregation_on_the_coarser_mesh_eV": 0.132}}, {"height_ang": -7.44, "segregation_energy_eV": {"r2SCAN": -0.025}, "r2SCAN": {"without_the_guest": {"neighbours_ang": "7 Ta at 2.862, 1 Ta at 2.866, 3 Ta at 3.302, 3 Ta at 3.309", "bader_charge_e": 0.0}, "neighbours_ang": "2 Ta at 2.941, 5 Ta at 2.947, 1 Ta at 2.951, 5 Ta at 3.305, 1 Ta at 3.316", "move_off_the_site_ang": 0.0, "bader_charge_e": -0.83, "segregation_on_the_coarser_mesh_eV": -0.017}}, {"height_ang": -8.79, "role": "the reference", "stands_at_eV": 0.0, "r2SCAN": {"without_the_guest": {"neighbours_ang": "8 Ta at 2.862, 6 Ta at 3.307", "bader_charge_e": 0.0}, "neighbours_ang": "8 Ta at 2.945, 2 Ta at 3.303, 4 Ta at 3.308", "move_off_the_site_ang": 0.0, "bader_charge_e": -0.83}}], "relaxation_volume_at_the_reference_from_the_cell's_pressure_r2SCAN_ang3": 2.8, "clean_fault_r2SCAN": {"energy_mJ_per_m2": 255, "expansion_along_the_normal_ang": 0.04, "volume_for_each_site_ang3": 18.09}, "perfect_crystal_r2SCAN": {"space_group": "Im-3m (229)", "unstrained_cell_to_which_the_indices_refer": {"a_ang": 3.305, "b_ang": 3.305, "c_ang": 3.305, "alpha": 90.0, "beta": 90.0, "gamma": 90.0}, "bulk_modulus_at_fixed_shape_and_sites_GPa": 200}, "structures_r2SCAN": {"about": "The atoms are those nearest the guest, in Å from it, with z along the fault's normal.", "cell_ang": [[0.0, -9.348, 0.0], [8.587, 4.674, 0.0], [0.0, 0.0, 35.15]], "at_a_height_of_-0.67_ang": ["Sn 0.000 0.000 0.000", "Ta -0.516 0.000 2.856", "Ta -2.902 0.000 0.068", "Ta 0.907 -2.397 -1.377", "Ta 0.907 2.397 -1.377", "Ta -1.050 0.000 -2.743", "Ta 2.942 0.000 0.117", "Ta -1.404 2.326 1.424", "Ta -1.404 -2.326 1.424", "Ta 1.502 -2.329 1.422", "Ta 1.502 2.329 1.422", "Ta 1.846 0.000 -2.637", "Ta -1.983 2.346 -1.341", "Ta -1.983 -2.346 -1.341", "Ta 2.377 0.000 2.878", "Ta -3.386 0.000 2.828", "Ta 3.744 -2.341 -1.311", "Ta 3.744 2.341 -1.311", "Ta -0.057 -2.348 -4.017", "Ta -0.057 2.348 -4.017", "Ta 0.024 4.674 0.067", "Ta -3.875 0.000 -2.647", "Ta 0.424 -2.328 4.132", "Ta 0.424 2.328 4.132", "Ta -4.247 2.333 1.435", "Ta -4.247 -2.333 1.435"], "at_the_reference": ["Sn 0.000 0.000 0.000", "Ta 0.984 -2.401 -1.392", "Ta 2.944 0.000 -0.001", "Ta -0.984 2.401 1.392", "Ta 0.984 2.401 -1.392", "Ta -2.944 0.000 0.001", "Ta -0.984 -2.401 1.392", "Ta 0.979 0.000 2.780", "Ta -0.979 0.000 -2.780", "Ta 1.905 0.000 -2.699", "Ta -1.905 0.000 2.699", "Ta 1.912 -2.336 1.353", "Ta -1.912 2.336 -1.353", "Ta 1.912 2.336 1.353", "Ta -1.912 -2.336 -1.353", "Ta 0.000 -4.674 0.000", "Ta 3.816 0.000 2.704", "Ta -3.816 0.000 -2.704", "Ta -3.825 2.343 1.346", "Ta 3.825 -2.343 -1.346", "Ta -3.825 -2.343 1.346", "Ta 3.825 2.343 -1.346", "Ta 0.007 -2.343 4.059", "Ta -0.007 -2.343 -4.059", "Ta 0.007 2.343 4.059", "Ta -0.007 2.343 -4.059"]}, "run_times": ["r²SCAN relaxation of the perfect crystal, in the DFT code (1 atoms): 18 s on 8 vCPUs (AMD EPYC).", "a search of a boundary's structures on the learned potential PET-MAD (26 atoms): 58 s on 16 vCPUs (AMD EPYC).", "r²SCAN relaxation of a fault, with single points of it and of the perfect crystal, in the DFT code, in which at least one calculation stopped for want of memory (26 atoms): 2,275 s on 16 vCPUs (AMD EPYC).", "a search of a guest's sites and forms on the learned potential PET-MAD (156 atoms): 28 s on 16 vCPUs (Intel Xeon).", "r²SCAN runs of the wide cell without a guest, in the DFT code, 2 runs (156 atoms): 560 to 1,662 s each on 16 vCPUs (AMD EPYC, AMD EPYC 9755).", "r²SCAN relaxation and single point of a guest at one site, in the DFT code, 5 runs (156 atoms): 2,011 to 3,755 s each on 32 vCPUs (AMD EPYC 9755, Intel Xeon).", "PBEsol search for the perfect crystal's volume, in the DFT code (1 atoms): 7 s on 8 vCPUs (AMD EPYC).", "PBEsol single points on r²SCAN's structures, in the DFT code, 3 runs (156 atoms): 2,703 to 4,068 s each on 16 vCPUs (Intel Xeon, Intel Xeon 6975P-C, Intel Xeon Platinum 8259CL).", "RPBE search for the perfect crystal's volume, in the DFT code (1 atoms): 6 s on 8 vCPUs (AMD EPYC).", "RPBE single points on r²SCAN's structures, in the DFT code, 3 runs (156 atoms): 1,665 to 6,557 s each on 16 vCPUs (Intel Xeon)."]}